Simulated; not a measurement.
{"formula": "LuCrOS2", "space_group": "C2/m", "property": "band gap", "method": {"name": "HSE06, without phonons or spin–orbit coupling", "program": "dft", "known_error": "In our tests on 44 magnetic insulators of 3d metals, HSE06 missed the measured gap, mostly an edge of absorption, by 0.7 eV on average, and was usually too wide."}, "notes": ["The least direct gap is taken within one spin.", "HSE06's band edges were sought on its k-mesh, at points where the ground state's bands lie at or near their edges, and where its own levels pointed to a narrower gap. So a place that symmetry doesn't fix is usually taken from those bands, and is only rough.", "Coordinates of k are in the reciprocal axes of the conventional cell.", "The remaining notes are on the crystal's structure and ground state.", "r²SCAN can choose the wrong magnetic order, or give one to a crystal that really has none."], "structure": {"cell": {"a": 11.324, "b": 3.524, "c": 7.69, "beta": 91.54}, "sites": [["Lu", "4i", 0.2382, 0, 0.2989], ["Cr", "2a", 0, 0, 0], ["Cr", "2d", 0, 0.5, 0.5], ["O", "4i", 0.3317, 0, 0.5649], ["S", "4i", 0.0544, 0, 0.7019], ["S", "4i", 0.3581, 0, 0.9638]], "relaxed_in": "r²SCAN", "starting_structure": "a guess, made by putting other elements into another crystal's structure, and relaxing or resizing it with learned potentials"}, "values": {"band_gap_eV": 1.42, "gap_type": "indirect", "valence_top_at": "zone-boundary point k = (0, 0, 0.5)", "conduction_bottom_at": "near k = (1, 0.29, −0.5)", "least_direct_gap_eV": 1.99, "least_direct_gap_at": "zone-boundary point k = (0, 0, 0.5)"}, "ground_state": {"method": "r²SCAN", "program": "dft", "energy_above_hull_meV_per_atom": 53, "band_gap_eV": 0.88, "magnetic_order": "ferromagnetic"}, "notes_on_the_results": {"notes": ["Both edges belong to the majority spin."]}, "run_times": {"this_property": ["HSE06 single point with band energies (10 atoms, 48 k-points, bands at 3 k-points, spin-polarised): 50 s on 16 vCPUs (Intel Xeon)."]}}